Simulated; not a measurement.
{"formula": "CaLaAu", "space_group": "P-62m", "property": "Bader charges", "method": {"name": "r²SCAN, with Bader's analysis of the density", "program": "our DFT code", "known_error": "In our tests on over 100 crystals, our DFT code's and VASP's mean charges of an element differed by 0.01 e in the median, and by about 0.3 e at most, in perchlorates, where our DFT code's match a calculation with all the electrons."}, "notes": ["Sites are numbered by element in the order of the structure's list, and are given only where an element's atoms differ by 0.05 e or more.", "A Bader charge is not an oxidation state: in a salt it's usually smaller, and in an alloy it also counts how the atoms share the space.", "Our own script averages the atoms' charges, and gives any maximum of the density on a bond between two like atoms of a non-metal or metalloid to those atoms.", "Electrons between the atoms, as in an electride, count as an atom's unless the density has a maximum there.", "The values leave out spin–orbit coupling."], "caution": "The crystal's structure or ground state is in some doubt; see the notes after the results.", "values": {"mean_charges_e": {"Ca": 1.23, "La": 1.18, "Au": -2.41}, "charges_of_unlike_sites_e": {"Au1": -2.75, "Au2": -2.24}, "mean_basin_volumes_Å3": {"Ca": 15.7, "La": 28.9, "Au": 43.7}}, "structure": {"cell": {"a": 7.778, "c": 5.058}, "sites": [["Ca", "3f", 0.259, 0, 0], ["La", "3g", 0.5962, 0, 0.5], ["Au", "1b", 0, 0, 0.5], ["Au", "2c", "1/3", "2/3", 0]], "relaxed_in": "r²SCAN", "starting_structure": "a guess, made by putting other elements into another crystal's structure, and relaxing or resizing it with learned potentials"}, "ground_state": {"method": "r²SCAN", "program": "our DFT code", "energy_above_hull_meV_per_atom": 71, "magnetic_order": "ferromagnetic", "kind_of_order_is_decided_in_this_method": false}, "notes_on_the_results": {"notes": ["The remaining notes are on the crystal's structure and ground state.", "DFT often gives a metal weak moments that the real one lacks, so this one's may not be real.", "The moments vanish in a run with spin–orbit coupling, so the magnetic order that is given may exist only without it."]}, "run_times": {"this_property": ["Our DFT code, r²SCAN single point with Bader charges (9 atoms, 490 k-points, spin-polarised): 52 s on 16 vCPUs (AMD EPYC)."]}}